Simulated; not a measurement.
{"film": "amorphous Ga–Sn oxide (Ga:Sn = 1:1)", "defect": "an oxygen vacancy", "series": "Oxygen vacancies in amorphous Ga–Sn oxide (Ga:Sn = 1:1), from site to site", "method": "Plane-wave PAW DFT in our DFT code, at the one k-point (¼, ¼, ¼) and at the film's own fixed lattice. r²SCAN found the structures, with the middle of a smooth cutoff at 330 eV in the searches and then at 540 eV. HSE06, DD-PBE0 and HISS are single points at those structures, at 510 eV. DD-PBE0 has 1/ε∞ = 0.279 of exact exchange, by the film's calculated ε∞, and HISS is a double range-separated hybrid. An even number of electrons was relaxed without spin, and then tested for a lower magnetic state in r²SCAN, but in the hybrids only at saddles with a narrow gap. \"HSE06, relaxed\" is no single point, but has each structure converged again in HSE06. At each charge DFT relaxed starting structures about the site, and for a full shell that stayed there a learned potential proposed more. The lowest form at the site was taken, which needn't be the lowest in the cell. Where hops were searched, it then settled, step by step, into any lower minimum that it reaches with its electrons kept, either over less than 0.2 eV or, if that minimum is no hop away, by a way no higher than its lowest hop. Values are for the settled form unless they say otherwise. A vacancy lies at that O site of the perfect film which is left over when all O are matched to those by the least movement, so it can move while trapped electrons stay on some of the same metals. An ionised one often settles at another site, and its main level then includes that move. Annealing, which wasn't done, would let an ionised one find lower sites and the glass close up further about it, and so raise its levels. Where no other start held two electrons, some moved metals or an O by 1 to 3 Å to make room for them, and how fast such a form arises is unknown. A hop moves an O or H by over 1.5 Å to another site, or changes what an H is bonded to. It keeps any trapped electrons at every minimum and saddle on its way, and in r²SCAN has a barrier back of at least 0.15 eV. Its barrier is r²SCAN's highest saddle over the start, with no zero-point energy or correction for images. Where it has several, those within 0.1 eV of that one were tested too, and some lower ones, as where its prefactor is large. Its rate adds the waiting time over any of them that lengthens the wait by a quarter or more in some method. An untested one may still be the slowest. A rate is along that one way, and counts no time in any minimum but the start. A hop's end may fall further. A single hop may be undone, so these aren't the activation energies of diffusion. Climbing-image nudged elastic bands (NEBs) ran towards the likeliest neighbouring minima. A saddle was sought at each hump, and any that converged was relaxed down both sides, until saddles, or NEBs with no hump, joined the two ends, or a few rounds had run. The lowest hops found are given, with each sort of end in turn. Rates are from harmonic transition-state theory with quantum modes and no thermal expansion, times Skodje and Truhlar's tunnelling factor for a parabolic barrier. A prefactor is one saddle's rate divided by exp(−barrier/kT), so it includes the zero-point energy, which the barrier leaves out. Every method's rate has r²SCAN's prefactor, in which any other mode within 15 cm⁻¹ of zero counts as 15. The modes are the whole cell's, at the lower cutoff. Structures and charges are r²SCAN's. A metal counts as bonded to O and to H within 2.35 and 2.2 Å for Ga and 2.6 and 2.35 Å for Sn. A bond to O is broken or made if it passes that by 0.15 Å on both sides. Coordinates are in Å from the O, the vacant site, the H or the middle of two H.", "film's_making": "The film is modelled by 6 cubic and periodic cells of 154 atoms, with no surface and no hydrogen of their own. They're fully oxidised (Ga at +3, Sn at +4), so no cation dopes them, and they have no carriers. A learned potential cooled each from a melt, at 30 K/ps from 1,900 to 700 K, at no pressure. Its cations began mixed at random, and cells so small can't show whether they would separate. r²SCAN relaxed the cells to zero pressure, though a cube keeps a shear stress, mostly of 1 to 2 GPa, and aged them: it put a vacancy (neutral, and +2) or a proton at each O, or a hydride beside each metal atom, relaxed, undid that and relaxed again, and kept forms that were over 0.04 eV lower with no O–O or metal–metal bond. A wider search can still find lower ones. A sputtered or ALD film isn't made so, and its structure may differ.", "known_errors": "A random sample of defects was repeated, across some tens of amorphous oxides of In or Sn with various other cations. At the same structures, 55 r²SCAN barriers differed in VASP by 0.04 eV (root mean square; 5% of their mean). Against the RPA at the same structures, 227 barriers differed by 14% of their mean in r²SCAN, 8% in HSE06, 7% in DD-PBE0 and 18% in HISS (root mean squares). On average r²SCAN's were 7% lower, and HISS's 7% higher. The following tests are of the same methods in amorphous In–Ga–Zn oxides, and not in this film. At 34 sites r²SCAN's search was repeated with twice the effort and another seed. Of their 50 lowest barriers, 37 stayed within 0.05 eV. The rest moved by a median of 24%, and three several-fold, mostly as the defect began in another form. At the full cutoff and with opposite finite differences, 12 hops' r²SCAN prefactors moved by 0.08 of a decade (root mean square; 20%), but the harmonic approximation itself wasn't tested. Converged again in cells eight times as large, in r²SCAN at the lower cutoff, 61 barriers moved by 0.10 eV (root mean square; 12% of their mean), and most where the defect rearranges the film widely. Nine more had saddles whose filled level lay over r²SCAN's conduction edge or within 0.3 eV of it, and at least four of those ionised. Even with their electrons kept at the defect, the nine fell by 25% on average (17% in HSE06 at those structures), and two by over 75%. ", "lab_check": "Nothing that this method gives for defects in this film has been checked against measurements. Against six measured amorphous oxides with Sn or Mg, HSE06's gaps were on average 31% too narrow, and HISS's and DD-PBE0's 12 and 15% off (root mean squares). What follows is of the same method in oxides of In, Ga and Zn alone. We found no measured barrier or rate that is known to be this defect's, so these values are unchecked. Models of films' anneals and transistors' drift that were built on like calculations have missed their tests against measurements.", "cell": {"atoms": "Ga28 Sn28 O98", "side_Å": 12.4, "film's_density_g/cm³": 5.95}, "site": "cell 1, site 95 (GaSn2), an O that was chosen at random, apart from its cell's others", "charges": [{"charge": "+2", "start": {"vacant_O_site_in_the_perfect_film": {"its_metals_(and_how_many_O_each_has)": "Sn at 1.99 Å (6 O), Sn at 2.00 Å (6 O), Ga at 2.17 Å (5 O)", "Bader_charge_e": -1.28, "electron's_potential_energy_over_the_mean_at_O_eV": 0.02}}, "search": "15 relaxations at neighbouring places, 22 NEBs and 20 saddles", "hops": [{"hop": "the vacancy moves", "saddles_on_the_way": 2, "at_the_highest": "a rearrangement on the way", "film's_change": {"furthest_move": "O by 2.23 Å", "move_over_0.5_Å": "4 O and 1 Ga", "bonds_broken": "4 Ga–O and 2 Sn–O", "bonds_made": "1 Ga–O and 3 Sn–O"}, "saddle": {"its_unstable_mode_moves_most": "Ga", "moving_O's_metals": "Ga at 1.83 Å (4 O), Sn at 1.98 Å (5 O)", "atoms_within_3.5_Å_of_the_moving_O_xyz": "O 0.00 0.00 0.00; Ga 1.08 -0.90 -1.17; Sn 0.85 1.12 1.40; Ga -2.41 -0.96 0.36; O 1.59 0.44 -2.38; O -1.34 2.34 -1.21; O 0.70 -2.46 1.53; O -2.51 0.30 1.60; O 0.28 -2.30 -1.97; O -0.48 2.67 1.39; O 2.56 -0.12 1.71; O -1.76 -2.58 0.08; O 2.64 -1.65 -0.52; Sn -0.05 1.74 -2.66; O 0.25 0.37 3.16; O -3.03 -0.05 -1.07; O 1.11 2.92 -1.35; O -1.19 0.10 -3.24", "imaginary_wavenumber_cm⁻¹": 127}, "end": {"metals_about_the_emptied_site": "GaSn2"}, "end_over_the_start_eV": {"r²SCAN": -1.31, "HSE06": -1.43, "DD-PBE0": -1.45, "HISS": -1.52, "HSE06, relaxed": -1.42}, "barrier_eV": {"r²SCAN": 0.59, "HSE06": 0.59, "DD-PBE0": 0.6, "HISS": 0.63, "HSE06, relaxed": 0.59}, "barrier's_range_across_methods": {"eV": 0.04, "percent_of_their_mean": 7}, "zero-point_change_eV": -0.01, "rates": {"100 °C": {"prefactor_THz": 13.0, "log10_of_the_rate_per_second": {"r²SCAN": 5.2, "HSE06": 5.1, "DD-PBE0": 5.0, "HISS": 4.6, "HSE06, relaxed": 5.2}, "range_in_decades": 0.6}, "250 °C": {"prefactor_THz": 14.0, "log10_of_the_rate_per_second": {"r²SCAN": 7.5, "HSE06": 7.4, "DD-PBE0": 7.3, "HISS": 7.1, "HSE06, relaxed": 7.5}, "range_in_decades": 0.4}, "400 °C": {"prefactor_THz": 14.0, "log10_of_the_rate_per_second": {"r²SCAN": 8.8, "HSE06": 8.7, "DD-PBE0": 8.6, "HISS": 8.4, "HSE06, relaxed": 8.8}, "range_in_decades": 0.3}}}, {"hop": "the vacancy moves", "saddles_on_the_way": 2, "film's_change": {"furthest_move": "O by 1.81 Å", "move_over_0.5_Å": "2 O and 2 Ga", "bonds_broken": "2 Ga–O", "bonds_made": "1 Ga–O and 1 Sn–O"}, "saddle": {"its_unstable_mode_moves_most": "O", "moving_O's_metals": "Ga at 1.82 Å (4 O), Sn at 1.91 Å (5 O)", "atoms_within_3.5_Å_of_the_moving_O_xyz": "O 0.00 0.00 0.00; Ga -1.36 0.80 0.91; Sn 0.72 -0.23 -1.75; O -0.37 0.85 2.47; O 1.89 1.42 -1.17; Ga 0.95 2.67 -0.25; O -0.52 -2.06 1.90; Sn 0.92 -2.81 0.81; O -2.58 -0.46 1.62; O -0.34 -2.00 -2.40; O -2.52 -1.90 -0.65; O -0.38 0.44 -3.24; O -0.83 3.30 -0.47; O -2.71 2.02 0.77", "imaginary_wavenumber_cm⁻¹": 92}, "end": {"metals_about_the_emptied_site": "Ga2Sn"}, "end_over_the_start_eV": {"r²SCAN": 0.42, "HSE06": 0.44, "DD-PBE0": 0.46, "HISS": 0.51, "HSE06, relaxed": 0.44}, "barrier_eV": {"r²SCAN": 0.74, "HSE06": 0.71, "DD-PBE0": 0.71, "HISS": 0.72, "HSE06, relaxed": 0.7}, "barrier's_range_across_methods": {"eV": 0.03, "percent_of_their_mean": 5}, "zero-point_change_eV": -0.02, "other_saddles_that_slow_it": [{"over_r²SCAN's_highest_eV": {"r²SCAN": -0.15, "HSE06": -0.11, "DD-PBE0": -0.11, "HISS": -0.09}, "imaginary_wavenumber_cm⁻¹": 127, "zero-point_change_eV": -0.01, "prefactor_THz": {"100 °C": 13.0, "250 °C": 14.0, "400 °C": 14.0}}], "rates": {"100 °C": {"prefactor_THz": 33.0, "log10_of_the_rate_per_second": {"r²SCAN": 3.5, "HSE06": 3.9, "DD-PBE0": 3.8, "HISS": 3.7, "HSE06, relaxed": 4.0}, "range_in_decades": 0.4}, "250 °C": {"prefactor_THz": 34.0, "log10_of_the_rate_per_second": {"r²SCAN": 6.4, "HSE06": 6.6, "DD-PBE0": 6.6, "HISS": 6.5, "HSE06, relaxed": 6.7}, "range_in_decades": 0.3}, "400 °C": {"prefactor_THz": 35.0, "log10_of_the_rate_per_second": {"r²SCAN": 7.9, "HSE06": 8.1, "DD-PBE0": 8.1, "HISS": 8.0, "HSE06, relaxed": 8.1}, "range_in_decades": 0.2}}, "notes": ["Its rates count the other saddle given too, while the barrier and the prefactor beside them are those of r²SCAN's highest alone. A height over it is from single points at both saddles, as the search left them, with spin tested only at a narrow gap. Relaxed HSE06 takes HSE06's."]}, {"hop": "the vacancy moves", "saddles_on_the_way": 2, "film's_change": {"furthest_move": "O by 2.78 Å", "move_over_0.5_Å": "3 O and 1 Ga", "bonds_broken": "3 Ga–O and 2 Sn–O", "bonds_made": "2 Ga–O and 1 Sn–O"}, "saddle": {"its_unstable_mode_moves_most": "O", "moving_O's_metals": "Sn at 2.00 Å (5 O), Sn at 2.08 Å (5 O)", "atoms_within_3.5_Å_of_the_moving_O_xyz": "O 0.00 0.00 0.00; Sn -1.14 0.00 1.65; Sn 0.95 -1.54 -1.02; Ga 1.94 1.33 1.05; O 0.84 0.27 2.42; O 2.04 0.04 -1.69; O -2.62 -0.94 0.57; O -0.19 1.91 -2.31; O 1.34 -2.62 0.71; O -2.43 0.92 -1.68; O -0.50 -2.90 -1.21; O 3.11 -0.03 0.69; O 1.92 2.53 -0.41; Sn -1.46 2.68 -0.99; Ga -2.03 -2.60 -0.15; O -0.91 -1.67 2.74; Sn 1.06 -1.87 2.57", "imaginary_wavenumber_cm⁻¹": 72}, "end": {"metals_about_the_emptied_site": "GaSn2"}, "end_over_the_start_eV": {"r²SCAN": -0.94, "HSE06": -1.05, "DD-PBE0": -1.06, "HISS": -1.16, "HSE06, relaxed": -1.05}, "barrier_eV": {"r²SCAN": 1.17, "HSE06": 1.28, "DD-PBE0": 1.32, "HISS": 1.49, "HSE06, relaxed": 1.27}, "barrier's_range_across_methods": {"eV": 0.32, "percent_of_their_mean": 25}, "zero-point_change_eV": -0.07, "rates": {"100 °C": {"prefactor_THz": 140.0, "log10_of_the_rate_per_second": {"r²SCAN": -1.6, "HSE06": -3.1, "DD-PBE0": -3.7, "HISS": -6.0, "HSE06, relaxed": -2.9}, "range_in_decades": 4.4}, "250 °C": {"prefactor_THz": 120.0, "log10_of_the_rate_per_second": {"r²SCAN": 2.8, "HSE06": 1.8, "DD-PBE0": 1.3, "HISS": -0.3, "HSE06, relaxed": 1.9}, "range_in_decades": 3.1}, "400 °C": {"prefactor_THz": 110.0, "log10_of_the_rate_per_second": {"r²SCAN": 5.3, "HSE06": 4.5, "DD-PBE0": 4.1, "HISS": 2.9, "HSE06, relaxed": 4.6}, "range_in_decades": 2.4}}}]}, {"charge": "0", "start": {"vacant_O_site_in_the_perfect_film": {"its_metals_(and_how_many_O_each_has)": "Sn at 1.99 Å (6 O), Sn at 2.00 Å (6 O), Ga at 2.17 Å (5 O)", "Bader_charge_e": -1.28, "electron's_potential_energy_over_the_mean_at_O_eV": 0.02}, "trapped_electrons": {"of_the_highest_filled_level": "Sn with 5 O has 15% (and gains 0.59 e), Sn with 5 O has 14% (and gains 0.59 e)", "closest_of_those_metals": "Sn–Sn at 2.88 Å, against 3.45 in the perfect film"}}, "search": "16 relaxations at neighbouring places, 11 NEBs and 13 saddles", "ionising": "It can give electrons to the conduction band. In r²SCAN the lowest such way found has its top 1.57 eV over the start. That is only an upper bound, and has no rate, since the band lies well over its true edge at this k-point. That way is lower than any hop that was found at this charge, so in r²SCAN it would probably ionise first.", "hops": [{"hop": "the vacancy moves", "saddles_on_the_way": 2, "film's_change": {"furthest_move": "O by 2.75 Å", "move_over_0.5_Å": "3 O", "bonds_broken": "1 Ga–O and 3 Sn–O", "bonds_made": "2 Ga–O and 1 Sn–O"}, "saddle": {"its_unstable_mode_moves_most": "O", "moving_O's_metals": "Ga at 2.01 Å (5 O), Sn at 2.04 Å (5 O), Sn at 2.53 Å (6 O), Sn at 2.54 Å (5 O)", "atoms_within_3.5_Å_of_the_moving_O_xyz": "O 0.00 0.00 0.00; Ga 1.69 0.78 0.75; Sn -1.21 -0.39 1.60; Sn -1.41 1.89 -0.91; Sn 0.91 -2.08 -1.14; O 0.77 -0.33 2.48; O 1.98 -0.45 -1.84; O -0.20 1.42 -2.51; O -2.50 -1.45 0.37; O 1.99 2.05 -0.64; O -2.33 0.15 -1.89; O 2.97 -0.58 0.55; O 1.20 -3.14 0.64", "imaginary_wavenumber_cm⁻¹": 305}, "end": {"trapped_electrons": {"of_the_highest_filled_level": "Sn with 4 O has 33% (and gains 0.94 e)"}, "metals_about_the_emptied_site": "GaSn2"}, "end_over_the_start_eV": {"r²SCAN": 0.95, "HSE06": 0.94, "DD-PBE0": 0.98, "HISS": 1.09}, "barrier_eV": {"r²SCAN": 2.49, "HSE06": 2.92, "DD-PBE0": 3.14, "HISS": 3.76, "HSE06, relaxed": 2.89}, "barrier's_range_across_methods": {"eV": 1.27, "percent_of_their_mean": 42}, "zero-point_change_eV": -0.14, "rates": {"100 °C": {"prefactor_THz": 8700.0, "log10_of_the_rate_per_second": {"HSE06": -23.6, "DD-PBE0": -26.5, "HISS": -34.8, "HSE06, relaxed": -23.1}, "range_in_decades": 11.7}, "250 °C": {"prefactor_THz": 4900.0, "log10_of_the_rate_per_second": {"HSE06": -12.5, "DD-PBE0": -14.6, "HISS": -20.5, "HSE06, relaxed": -12.2}, "range_in_decades": 8.3}, "400 °C": {"prefactor_THz": 3800.0, "log10_of_the_rate_per_second": {"HSE06": -6.3, "DD-PBE0": -8.0, "HISS": -12.5, "HSE06, relaxed": -6.1}, "range_in_decades": 6.5}}, "notes": ["At the saddle, in r²SCAN, the highest filled level lies over the conduction edge or within 0.3 eV of it, so in a larger cell the band may take its electrons.", "At the saddle, in HISS, two electrons are unpaired, though the structure was found without spin.", "At the end, relaxing in HSE06 led to another structure, with a move of 0.6 Å, so that has no value.", "Its prefactor is unusually large, as the modes are much softer at the saddle. The harmonic rate may be too high, or another of its saddles may limit it."]}], "notes": ["The search went on past any minimum in which its electrons stayed on the same two metals, or in the same lone pair of a Sn, Sb or Ge, and counted that as its own site."]}], "note_on_the_runs": "A run of rough relaxations has up to four, with the time of all and the steps of the longest.", "run_times": ["rough r²SCAN relaxations of a search, in our DFT code, 8 runs (153 atoms): 307 to 424 s each on 4 vCPUs (AMD EPYC).", "rough r²SCAN bands, with their saddles and descents, in our DFT code, 33 runs (153 atoms): 333 to 3,790 s each on 4 vCPUs (AMD EPYC, Intel Xeon).", "r²SCAN saddle search and single point, in our DFT code, 5 runs (153 atoms): 166 to 990 s each on 8 vCPUs (AMD EPYC, Intel Xeon).", "single points in HSE06, DD-PBE0, HISS, with the search for lower states, in our DFT code, 7 runs (153 atoms): 527 to 893 s each on 16 vCPUs (AMD EPYC, Intel Xeon).", "HSE06 saddle search and single point, in our DFT code, 4 runs (153 atoms): 599 to 695 s each on 16 vCPUs (AMD EPYC).", "r²SCAN relaxation and single point, in our DFT code, 4 runs (153 atoms): 128 to 248 s each on 8 vCPUs (AMD EPYC, Intel Xeon).", "HSE06 relaxation and single point, in our DFT code, 4 runs (153 atoms): 303 to 447 s each on 16 vCPUs (AMD EPYC).", "the whole cell's rough r²SCAN force constants, by finite differences, in our DFT code, 6 runs (153 atoms): 123 to 181 s each on one H100.", "single points in HSE06, DD-PBE0, HISS, with the search for lower states, in our DFT code (153 atoms): 6,091 s on 32 vCPUs (Intel Xeon).", "single points in r²SCAN, HSE06, DD-PBE0, HISS, with the search for lower states, in our DFT code, 2 runs (153 atoms): 38 to 59 s each on one H100."]}